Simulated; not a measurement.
{"series": "Pairs of a vacancy of Ga with a defect on a site of O in β-Ga2O3, at the charge -1", "what_changes": "the partner", "about": "These values are gathered from the members' own records, and the series may have further members that aren't given here. A pair of members is compared in the methods that have both. The methods disagree on it if two put it in opposite orders, each by more than any stated margin, and it's otherwise too close to tell if one is within that margin. Signs are counted likewise. A percentage is null where the mean size is within the margin. Agreement between methods doesn't show that they're right.", "quantities": [{"quantity": "the relaxation volume with the Fermi level tied to the valence band's edge, in Å³", "methods_and_checks": ["Plane-wave PAW DFT, from supercells' stresses, with each method on its own lattice. Against measurements, and as a share of their mean size, HSE06 missed the volumes of 12 dopants in Si, Ge, GaAs and diamond by 20% on average, the pressure shifts of 16 levels in Si, Ge, GaAs and InP by 19%, and the traceless dipoles of 6 defects in Si and diamond by 26%, with every clear sign right. Most of those levels' shifts are largely the band's own. No other host was checked, and so no oxide or nitride."], "members": [{"member": "F on a site of O", "HSE06": -3.1, "DD-r²SCAN": -3.4, "r²SCAN": -3.7}, {"member": "a vacancy of O", "HSE06": -0.9, "DD-r²SCAN": -1.5, "r²SCAN": -1.4}], "agreement": {"margin": 0.7, "all methods": {"on_each_member's_sign": {"agree": 2, "disagree": 0}, "on_each_pair's_order": {"agree": 1, "disagree": 0}}, "DD-r²SCAN against HSE06": {"on_each_member's_sign": {"agree": 2, "disagree": 0}, "on_each_pair's_order": {"agree": 1, "disagree": 0}, "mean_difference": -0.45, "mean_absolute_difference_as_percent_of_the_mean_size": 22.5, "mean_absolute_difference_in_changes_between_members_as_percent_of_their_mean_size": 13.6}, "r²SCAN against HSE06": {"on_each_member's_sign": {"agree": 2, "disagree": 0}, "on_each_pair's_order": {"agree": 1, "disagree": 0}, "mean_difference": -0.55, "mean_absolute_difference_as_percent_of_the_mean_size": 27.5, "mean_absolute_difference_in_changes_between_members_as_percent_of_their_mean_size": 4.5}}}]}